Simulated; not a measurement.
{"material": "Fd-3m MgAl₂O₄(100) on I-42d ZnGeAs₂(100)", "family": "junctions of semiconductors and insulators", "design": {"substrate": "ZnGeAs2", "film": "MgAl2O4", "fit": 1}, "method": "One abrupt interface between two stoichiometric slabs in vacuum, at 0 K, with the film strained to the substrate. Indices are on the axes of each space group's standard setting. Each crystal was relaxed beforehand in r²SCAN+rVV10 in VASP. The learned potential PET-MAD ranked its faces and endings, and with D3 chose the arrangement, and but for magnetic metals and some other magnets set the film's thinning and inner displacements and each slab's far face, which DFT holds as they are. r²SCAN+rVV10 in our DFT code (PAW, 480 eV, dipole correction) relaxed up to 6 Å on each side of the interface, and the same atoms of each slab alone, for up to three pairs of endings. The values are those of the pair with the highest work of separation less the cost of its two cuts, which is the potential's less what the bare slabs gain in DFT. That pair's bare film is then compared, by its shape, with a table, made once beforehand, of the substrates that this library's calculations relaxed for the same cut of its face. Here the most like of them lies clearly above the lowest in a cell that tiles this one, of those with no more paired anions. So the film is also started from that lowest slab, strained to fit, and relaxed and run in the same way as the search's. It ends 0.87 J/m² lower, so the work of separation, the film's bare levels and the dipole are that film's. The field that carries the film's band edges to the interface in the joined cell is still fitted with the search's own film. Band edges are those of the unstrained bulk crystals in HSE06, plus any spin–orbit shift, lined up by the atoms' potentials in each slab's middle, and followed to the interface along any field there. The spin–orbit shifts of ZnGeAs₂ are from r²SCAN in VASP.", "check_against_measurements": {"summary": "The valence offsets were compared with published measurements on 103 pairs, whatever face was measured, and the conduction offsets on 40, many of them derived from measured gaps. They were 0.91 and 0.93 eV off (root mean square). Half of the valence offsets were within 0.38 eV, but 19 missed by over 1 eV, and the worst by 3.9 eV. Sorted afterwards, those with a face that is said to be made neutral by a partly filled plane, or with a warning of a field, did no better than predicting no change, and those with a gap of over 6 eV were about 1.2 eV off. The work and the dipole are unchecked. About a fifth of the library was added after this comparison: most of its magnets, ordered alloys and semimetals, every crystal of over 24 atoms, and those with Pr, Nd or a noble gas.", "properties": {"valence offset": {"bar": "missed, with a mean error in a change of 0.92 eV, against a bar of 0.35 and 1.76 for predicting no change", "least_change_taken_as_resolved": "0.95 eV"}, "conduction offset": {"bar": "missed, with a mean error in a change of 0.70 eV, against a bar of 0.35 and 1.42 for predicting no change", "least_change_taken_as_resolved": "0.95 eV"}}}, "known_limit": "Our DFT code often warns that a k-mesh, which is shifted off Γ, lacks the crystal's symmetry. For 107 bulk crystals with that warning, the HSE06 gaps were within 0.1 eV of VASP's. Its effect on the slabs is untested.", "warnings": ["Nothing tests how far the two crystals would react in time, or whether this interface could be grown. Other faces, endings or oxygen contents can give very different values."], "caution": "Some of these results are doubtful; see the notes after them.", "substrate": {"formula": "ZnGeAs2", "space_group": "I-42d", "lattice_lengths_A": [5.655, 5.655, 11.166], "face": "(100)", "cells_in_the_ending": 1, "outer_planes_before_relaxing": "ZnGe, As₄ at 1.4 Å, Zn₂Ge₂ at 2.8 Å (the cut goes through a plane of Zn₂Ge₂, and leaves it partly filled, with ZnGe)", "on_the_relaxed_bare_face": "each element's outermost atom lies at a depth of 0.0 Å for Ge, 1.3 Å for Zn and 1.5 Å for As", "hse06_gap_eV": 1.02, "r2scan_rvv10_gap_without_spin_orbit_coupling_eV": 0.65, "spin_orbit_coupling_included": true, "bare_ionisation_energy_eV": 4.57, "bare_electron_affinity_eV": 3.55}, "film": {"formula": "MgAl2O4", "space_group": "Fd-3m", "lattice_lengths_A": [8.062, 8.062, 8.062], "face": "(100)", "cells_in_the_ending": 1, "outer_planes_before_relaxing": "AlO₂, Mg at 1.1 Å, Al₂O₄ at 2.1 Å (the cut goes through a plane of Al₂O₄, and leaves it partly filled, with AlO₂)", "on_the_relaxed_bare_face": "each element's outermost atom lies at a depth of 0.0 Å for O, 1.0 Å for Al and 1.2 Å for Mg", "note": "The lattice lengths are the unstrained crystal's, and the bare levels the strained film's.", "hse06_gap_eV": 7.27, "r2scan_rvv10_gap_without_spin_orbit_coupling_eV": 6.22, "spin_orbit_coupling_included": false, "bare_ionisation_energy_eV": 9.03, "bare_electron_affinity_eV": 1.76}, "fit": "2 cells of MgAl₂O₄(100) on 1 of ZnGeAs₂(100), with [011] along [010], in 63.1 Å² and 190 atoms; the film is strained by −0.8% and −2.1% in the plane and +1.6% along its normal", "values": {"valence_offset_eV": -4.11, "conduction_offset_eV": 2.14, "work_of_separation_J_per_m2": null, "shortest_distance_across_A": 1.87, "interface_dipole_eV": null, "alignment": "straddling (type I), with the lower conduction edge in ZnGeAs₂ and the higher valence edge in ZnGeAs₂"}, "standard_errors": {}, "definitions": {"valence_offset_eV": "The film's valence edge less the substrate's.", "conduction_offset_eV": "The film's conduction edge less the substrate's.", "work_of_separation_J_per_m2": "The energy to part the interface into two relaxed slabs, with the film still strained.", "shortest_distance_across_A": "The shortest distance between an atom of the substrate and one of the film.", "interface_dipole_eV": "How far joining raises the film's levels against the substrate's, from where a common vacuum level puts them."}, "search": ["ZnGeAs₂ ends, before relaxing and in one cell of its face, in ZnGe, As₄ at 1.4 Å, Zn₂Ge₂ at 2.8 Å (the cut goes through a plane of Zn₂Ge₂, and leaves it partly filled, with ZnGe)", "MgAl₂O₄ ends, before relaxing and in one cell of its face, in AlO₂, Mg at 1.1 Å, Al₂O₄ at 2.1 Å (the cut goes through a plane of Al₂O₄, and leaves it partly filled, with AlO₂)"], "other_endings": null, "bonding": "shortest distance across 1.87 Å (O–Ge, the film's atom first); contacts within 1.17 times their covalent radii and 0.7 Å of both atoms' shortest: O–Ge 3.2 per nm² at 1.87–1.89 Å, O–Zn 3.2 per nm² at 1.96–2.09 Å, Al–As 4.8 per nm² at 2.49–2.63 Å, Mg–As 3.2 per nm² at 2.74–2.87 Å", "structure": {"cell_A": [[5.655, 0.0, 0.0], [0.0, 11.166, 0.0], [0.0, 0.0, 56.0]], "symbols": "Zn Ge As As As As Zn Zn Ge Ge As As As As Zn Zn Ge Ge As As As As Zn Zn Ge Ge As As As As Zn Zn Ge Ge As As As As Zn Zn Ge Ge As As As As Zn Zn Ge Ge As As As As Zn Zn Ge Ge As As As As Zn Ge O Al O Mg O O Al Al O O Mg O O Al Al O O Mg O O Al Al O O Mg O O Al Al O O Mg O O Al Al O O Mg O O Al Al O O Mg O O Al Al O O Mg O O Al Al O O Mg O Al O O Al O Mg O O Al Al O O Mg O O Al Al O O Mg O O Al Al O O Mg O O Al Al O O Mg O O Al Al O O Mg O O Al Al O O Mg O O Al Al O O Mg O O Al Al O O Mg O Al O", "substrate_atoms": 64, "positions_from_the_learned_potential_A": [[0.01, 0.01, 8.43], [5.21, 6.12, 6.92], [4.84, 4.76, 8.84], [1.71, 1.56, 8.57], [0.98, 6.55, 8.89], [4.01, 9.55, 8.73], [2.91, 5.55, 10.19], [0.16, 2.69, 10.1], [2.76, 0.02, 10.15], [5.58, 8.37, 10.23], [1.4, 9.75, 11.61], [4.2, 6.99, 11.67], [4.24, 1.41, 11.56], [1.44, 4.17, 11.6], [0.0, 0.0, 13.02], [2.83, 8.37, 13.02], [0.0, 5.58, 13.02], [2.83, 2.79, 13.02], [4.24, 4.19, 14.43], [1.42, 1.4, 14.43], [1.41, 6.98, 14.43], [4.24, 9.77, 14.43], [2.83, 5.58, 15.84], [5.66, 2.79, 15.84], [2.83, 0.0, 15.84], [0.0, 8.37, 15.84], [1.41, 9.77, 17.25], [4.24, 6.98, 17.26], [4.24, 1.4, 17.26], [1.41, 4.19, 17.26], [0.0, 0.0, 18.67], [2.83, 8.37, 18.67], [5.66, 5.58, 18.67], [2.83, 2.79, 18.67], [4.24, 4.19, 20.08], [1.42, 1.4, 20.08], [1.41, 6.98, 20.08], [4.24, 9.77, 20.09], [2.83, 5.58, 21.5], [0.0, 2.79, 21.5], [2.83, 0.0, 21.5], [0.0, 8.37, 21.5], [1.41, 9.77, 22.91], [4.24, 6.98, 22.91], [4.24, 1.4, 22.91], [1.41, 4.19, 22.92], [0.03, 0.03, 24.34], [2.81, 8.36, 24.29], [5.64, 5.58, 24.36], [2.84, 2.8, 24.31], [4.2, 4.18, 25.77], [1.45, 1.44, 25.75], [1.4, 7.02, 25.73], [4.26, 9.72, 25.65], [2.71, 5.59, 27.16], [5.63, 2.77, 27.17], [2.86, 11.08, 27.05], [5.58, 8.34, 27.16], [1.27, 9.97, 28.49], [4.43, 6.67, 28.52], [4.39, 1.1, 28.56], [1.2, 4.34, 28.72], [2.84, 8.31, 29.38], [2.79, 2.68, 29.32], [5.42, 4.87, 49.08], [4.09, 4.15, 48.42], [2.53, 3.49, 48.5], [1.21, 4.96, 47.88], [4.05, 6.84, 46.82], [4.23, 3.7, 46.69], [2.63, 8.06, 46.78], [5.48, 7.91, 46.44], [1.19, 3.65, 46.41], [1.25, 6.71, 46.7], [4.14, 5.32, 45.6], [0.02, 7.89, 44.63], [2.55, 7.95, 44.74], [1.33, 6.55, 44.57], [1.3, 3.77, 44.56], [2.59, 5.17, 44.45], [0.03, 5.18, 44.44], [4.08, 7.97, 43.55], [1.31, 3.91, 42.65], [1.31, 6.43, 42.65], [5.55, 5.17, 42.52], [2.72, 5.17, 42.52], [4.14, 6.43, 42.4], [4.14, 3.91, 42.4], [1.31, 7.96, 41.49], [2.86, 5.17, 40.6], [5.41, 5.17, 40.6], [4.14, 3.78, 40.48], [4.14, 6.57, 40.48], [5.41, 7.96, 40.35], [2.86, 7.96, 40.35], [1.31, 5.17, 39.46], [4.14, 6.7, 38.56], [4.14, 3.64, 38.56], [2.72, 7.96, 38.43], [5.55, 7.96, 38.43], [1.31, 3.64, 38.3], [1.31, 6.7, 38.3], [4.14, 5.17, 37.39], [0.04, 7.96, 36.51], [2.59, 7.96, 36.51], [1.31, 6.57, 36.38], [1.31, 3.78, 36.38], [2.58, 5.17, 36.25], [0.04, 5.17, 36.25], [4.13, 8.02, 35.37], [1.31, 3.91, 34.45], [1.31, 6.43, 34.45], [5.57, 5.16, 34.34], [2.71, 5.16, 34.36], [4.15, 6.41, 34.31], [4.16, 3.94, 34.18], [1.32, 7.98, 33.27], [2.83, 5.24, 32.38], [5.37, 5.22, 32.32], [4.05, 3.8, 32.23], [4.09, 6.63, 32.52], [5.39, 7.88, 32.15], [2.96, 7.98, 32.33], [1.33, 5.59, 31.15], [4.08, 3.59, 30.34], [5.5, 8.01, 30.31], [1.4, 7.27, 30.21], [5.42, 10.45, 49.08], [4.09, 9.73, 48.42], [2.53, 9.07, 48.5], [1.21, 10.54, 47.88], [4.05, 1.26, 46.82], [4.23, 9.28, 46.69], [2.63, 2.47, 46.78], [5.48, 2.33, 46.44], [1.19, 9.23, 46.41], [1.25, 1.13, 46.7], [4.14, 10.9, 45.6], [0.02, 2.31, 44.63], [2.55, 2.37, 44.74], [1.33, 0.96, 44.57], [1.3, 9.35, 44.56], [2.59, 10.75, 44.45], [0.03, 10.76, 44.44], [4.08, 2.38, 43.55], [1.31, 9.49, 42.65], [1.31, 0.85, 42.65], [5.55, 10.76, 42.52], [2.72, 10.76, 42.52], [4.14, 0.85, 42.4], [4.14, 9.5, 42.4], [1.31, 2.38, 41.49], [2.86, 10.76, 40.6], [5.41, 10.76, 40.6], [4.14, 9.36, 40.48], [4.14, 0.99, 40.48], [5.41, 2.38, 40.35], [2.86, 2.38, 40.35], [1.31, 10.76, 39.46], [4.14, 1.12, 38.56], [4.14, 9.22, 38.56], [2.72, 2.38, 38.43], [5.55, 2.38, 38.43], [1.31, 9.22, 38.3], [1.31, 1.12, 38.3], [4.14, 10.76, 37.39], [0.04, 2.38, 36.51], [2.59, 2.38, 36.51], [1.31, 0.99, 36.38], [1.31, 9.36, 36.38], [2.58, 10.76, 36.25], [0.04, 10.76, 36.25], [4.13, 2.42, 35.38], [1.32, 9.5, 34.45], [1.32, 0.86, 34.46], [5.58, 10.75, 34.34], [2.73, 10.75, 34.35], [4.17, 0.84, 34.29], [4.16, 9.54, 34.18], [1.31, 2.39, 33.28], [2.86, 10.83, 32.35], [5.43, 10.85, 32.37], [4.1, 9.4, 32.2], [4.13, 1.05, 32.48], [5.41, 2.37, 32.05], [2.96, 2.38, 32.37], [1.33, 11.08, 31.11], [4.34, 9.34, 30.38], [5.65, 2.64, 30.24], [1.48, 1.64, 30.18]], "relaxed_positions_A": [[0.01, 0.01, 8.43], [5.21, 6.12, 6.92], [4.84, 4.76, 8.84], [1.71, 1.56, 8.57], [0.98, 6.55, 8.89], [4.01, 9.55, 8.73], [2.91, 5.55, 10.19], [0.16, 2.69, 10.1], [2.76, 0.02, 10.15], [5.58, 8.37, 10.23], [1.4, 9.75, 11.61], [4.2, 6.99, 11.67], [4.24, 1.41, 11.56], [1.44, 4.17, 11.6], [0.0, 0.0, 13.02], [2.83, 8.37, 13.02], [0.0, 5.58, 13.02], [2.83, 2.79, 13.02], [4.24, 4.19, 14.43], [1.42, 1.4, 14.43], [1.41, 6.98, 14.43], [4.24, 9.77, 14.43], [2.83, 5.58, 15.84], [5.66, 2.79, 15.84], [2.83, 0.0, 15.84], [0.0, 8.37, 15.84], [1.41, 9.77, 17.25], [4.24, 6.98, 17.26], [4.24, 1.4, 17.26], [1.41, 4.19, 17.26], [0.0, 0.0, 18.67], [2.83, 8.37, 18.67], [5.66, 5.58, 18.67], [2.83, 2.79, 18.67], [4.24, 4.19, 20.08], [1.42, 1.4, 20.08], [1.41, 6.98, 20.08], [4.24, 9.77, 20.09], [2.83, 5.58, 21.5], [0.0, 2.79, 21.5], [2.83, 0.0, 21.5], [0.0, 8.37, 21.5], [1.41, 9.77, 22.91], [4.24, 6.98, 22.91], [4.24, 1.4, 22.91], [1.41, 4.19, 22.92], [0.03, 0.03, 24.33], [2.81, 8.35, 24.28], [5.64, 5.57, 24.35], [2.84, 2.81, 24.31], [4.2, 4.19, 25.78], [1.46, 1.43, 25.75], [1.39, 7.02, 25.71], [4.26, 9.72, 25.64], [2.7, 5.63, 27.17], [5.63, 2.77, 27.17], [2.86, 11.07, 27.04], [5.58, 8.34, 27.14], [1.26, 9.97, 28.47], [4.45, 6.68, 28.52], [4.37, 1.11, 28.56], [1.22, 4.34, 28.73], [2.83, 8.32, 29.36], [2.78, 2.68, 29.33], [5.42, 4.86, 49.11], [4.1, 4.14, 48.46], [2.53, 3.48, 48.54], [1.21, 4.95, 47.92], [4.05, 6.84, 46.85], [4.24, 3.69, 46.72], [2.64, 8.05, 46.81], [5.48, 7.91, 46.47], [1.19, 3.64, 46.44], [1.25, 6.7, 46.73], [4.15, 5.31, 45.64], [0.02, 7.88, 44.66], [2.55, 7.94, 44.77], [1.33, 6.54, 44.6], [1.3, 3.76, 44.59], [2.59, 5.17, 44.49], [0.03, 5.17, 44.47], [4.08, 7.96, 43.58], [1.31, 3.91, 42.68], [1.31, 6.43, 42.68], [5.56, 5.17, 42.56], [2.73, 5.17, 42.56], [4.14, 6.43, 42.43], [4.14, 3.91, 42.43], [1.31, 7.96, 41.52], [2.87, 5.17, 40.64], [5.42, 5.17, 40.64], [4.14, 3.77, 40.51], [4.14, 6.56, 40.51], [5.42, 7.96, 40.38], [2.87, 7.96, 40.38], [1.31, 5.17, 39.5], [4.14, 6.7, 38.59], [4.14, 3.64, 38.59], [2.73, 7.96, 38.46], [5.56, 7.96, 38.46], [1.31, 3.64, 38.33], [1.31, 6.7, 38.34], [4.14, 5.17, 37.43], [0.04, 7.96, 36.54], [2.59, 7.96, 36.54], [1.31, 6.56, 36.41], [1.31, 3.77, 36.41], [2.59, 5.17, 36.29], [0.04, 5.17, 36.29], [4.14, 8.01, 35.4], [1.31, 3.9, 34.48], [1.31, 6.43, 34.48], [5.57, 5.16, 34.36], [2.72, 5.16, 34.38], [4.16, 6.41, 34.33], [4.16, 3.94, 34.21], [1.32, 7.98, 33.29], [2.83, 5.24, 32.4], [5.38, 5.22, 32.35], [4.05, 3.8, 32.24], [4.09, 6.63, 32.54], [5.39, 7.89, 32.17], [2.96, 7.98, 32.36], [1.34, 5.6, 31.15], [4.09, 3.59, 30.35], [5.5, 8.02, 30.33], [1.4, 7.3, 30.23], [5.42, 10.45, 49.11], [4.1, 9.73, 48.46], [2.53, 9.07, 48.54], [1.21, 10.54, 47.92], [4.05, 1.25, 46.85], [4.24, 9.27, 46.72], [2.64, 2.47, 46.81], [5.48, 2.32, 46.47], [1.19, 9.22, 46.44], [1.25, 1.12, 46.73], [4.15, 10.9, 45.64], [0.02, 2.3, 44.66], [2.55, 2.36, 44.77], [1.33, 0.96, 44.6], [1.3, 9.35, 44.59], [2.59, 10.75, 44.49], [0.03, 10.75, 44.47], [4.08, 2.38, 43.58], [1.31, 9.49, 42.68], [1.31, 0.84, 42.68], [5.56, 10.75, 42.56], [2.73, 10.75, 42.56], [4.14, 0.84, 42.43], [4.14, 9.49, 42.43], [1.31, 2.38, 41.52], [2.87, 10.75, 40.64], [5.42, 10.75, 40.64], [4.14, 9.35, 40.51], [4.14, 0.98, 40.51], [5.42, 2.38, 40.38], [2.87, 2.38, 40.38], [1.31, 10.75, 39.5], [4.14, 1.11, 38.59], [4.14, 9.22, 38.59], [2.73, 2.37, 38.46], [5.56, 2.37, 38.46], [1.31, 9.22, 38.33], [1.31, 1.12, 38.34], [4.14, 10.75, 37.43], [0.04, 2.38, 36.54], [2.59, 2.38, 36.54], [1.31, 0.98, 36.41], [1.31, 9.35, 36.41], [2.59, 10.75, 36.29], [0.04, 10.75, 36.29], [4.14, 2.42, 35.4], [1.32, 9.49, 34.48], [1.32, 0.86, 34.49], [5.58, 10.75, 34.36], [2.73, 10.75, 34.37], [4.18, 0.84, 34.31], [4.17, 9.53, 34.2], [1.31, 2.38, 33.29], [2.86, 10.83, 32.38], [5.45, 10.85, 32.39], [4.09, 9.4, 32.22], [4.13, 1.05, 32.5], [5.42, 2.38, 32.07], [2.96, 2.37, 32.38], [1.33, 11.08, 31.12], [4.33, 9.33, 30.4], [5.65, 2.65, 30.26], [1.48, 1.65, 30.2]], "largest_force_eV_per_A": 0.054}, "notes_on_the_results": {"warnings": ["ZnGeAs₂'s bare levels, and so the dipole, are those of its partly filled plane, and may be far from a real surface's. So may the line-up, where the crystals hardly bond.", "MgAl₂O₄'s bare levels, and so the dipole, are those of its partly filled plane, and may be far from a real surface's. So may the line-up, where the crystals hardly bond.", "Alone, the slab of MgAl₂O₄ has rearranged, moving an atom of O by 2.8 Å. Its bare levels are that slab's, and the work is measured against it.", "The joined cell is the search's own, and wasn't started again from the lower bare film, so it may not be the lowest. A lower one would have a higher work, and could have another line-up and dipole.", "The comparison with measurements had each search's own bare slabs and joined cell, so it doesn't test a work that is found this way."], "why_null": "Values of other_endings, work_of_separation_J_per_m2 and interface_dipole_eV that aren't known to be sound are left out."}, "run_times": ["structure search with the learned potential PET-MAD and D3 (190 atoms): 722 s on 16 vCPUs (AMD EPYC).", "r²SCAN+rVV10 potentials and edges of a bulk crystal in our DFT code, 2 runs (8 to 14 atoms): 4 to 7 s each on 16 vCPUs (AMD EPYC, Intel Xeon).", "HSE06 band edges of a bulk crystal in our DFT code, 2 runs (8 to 14 atoms): 11 to 28 s each on 16 vCPUs (Intel Xeon).", "r²SCAN+rVV10 relaxation of a slab in our DFT code, 5 runs (64 to 190 atoms): 78 to 724 s each on 16 vCPUs (AMD EPYC).", "r²SCAN+rVV10 single point of a slab in our DFT code, 5 runs (64 to 190 atoms): 35 to 876 s each on 16 vCPUs (AMD EPYC, Intel Xeon).", "r²SCAN+rVV10 relaxation of the film that starts from the table's slab in our DFT code (126 atoms): 271 s on 16 vCPUs (Intel Xeon).", "r²SCAN+rVV10 single point of the film that starts from the table's slab in our DFT code (126 atoms): 33 s on 16 vCPUs (Intel Xeon).", "HSE06 band edges of ZnGeAs₂, at listed points and over the zone, in our DFT code (8 atoms): 15 s on 16 vCPUs (Intel Xeon).", "HSE06 band edges of MgAl₂O₄, at listed points and over the zone, in our DFT code (14 atoms): 17 s on 16 vCPUs (AMD EPYC)."]}